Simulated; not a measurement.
{"material": "Fm-3m Ir(111) on Cm B₄C(010)", "family": "metals on semiconductors and insulators", "design": {"substrate": "B4C", "film": "Ir", "fit": 1}, "method": "One abrupt interface between two stoichiometric slabs in vacuum, at 0 K, with the film strained to the substrate. Indices are on the axes of each space group's standard setting. Each crystal was relaxed beforehand in r²SCAN+rVV10 in VASP. The learned potential PET-MAD ranked its faces and endings, and with D3 chose the arrangement, and but for magnetic metals and some other magnets set the film's thinning and inner displacements and each slab's far face, which DFT holds as they are. r²SCAN+rVV10 in our DFT code (PAW, 480 eV, dipole correction) relaxed up to 6 Å on each side of the interface, and the same atoms of each slab alone, for up to three pairs of endings. The values are those of the pair with the highest work of separation less the cost of its two cuts, which is the potential's less what the bare slabs gain in DFT. Band edges are those of the unstrained bulk crystals in HSE06, plus any spin–orbit shift from r²SCAN in VASP, lined up by the atoms' potentials in each slab's middle, and followed to the interface along any field there.", "check_against_measurements": {"summary": "The barriers were compared with published measurements on 249 pairs, whatever face was measured and with a pair's two barriers related by its measured gap, and were 0.45 eV off for electrons and 0.53 for holes (root mean square), with the largest misses on wide gaps. Their differences between two substrates under one metal beat predicting none, though for electrons only narrowly without the gaps of over 5 eV, but those between two metals on one substrate didn't: they were 0.44 eV off against 0.38, though 70% of those measured at 0.2 eV or more had the right sign. The works were compared with those of 62 pairs, mostly from liquid drops on ceramics or glass and then raised by 28% (the median by which the solid metals' calculated surface energies exceed their liquids' measured surface tensions), and were 0.76 J/m² too high on average, most of all on nitrides, SiC and diamond, and their differences were worse than predicting none (1.04 against 0.54 J/m²). The dipole is unchecked. Where two metals' barriers were calculated to differ by 0.65 eV or more, the measured difference was typically a third of that, so a ranking of metals is the calculation's, and may not hold in real contacts. The 25 electron barriers that were calculated at 0.6 eV or less, with 1.5 eV or more for holes, were 0.5 eV too low on average. About a fifth of the library was added after this comparison: most of its magnets, ordered alloys and semimetals, every crystal of over 24 atoms, and those with Pr, Nd or a noble gas. Eleven electron barriers with those metals, seven of them Cr's, were then 0.77 eV off, or 0.43 without Cr on BN, which was 2.2 eV too low. Three more were stopped unfinished.", "properties": {"electron barrier": {"bar": "missed, with an error in a change of substrate of 0.63 eV, against a bar of 0.40 and 1.31 for predicting no change", "least_change_taken_as_resolved": "0.65 eV"}, "hole barrier": {"bar": "missed, with an error in a change of substrate of 0.80 eV, against a bar of 0.40 and 1.71 for predicting no change", "least_change_taken_as_resolved": "0.8 eV"}}, "failed": {"a barrier's change between two metals on one substrate": "an error of 0.44 eV, against a bar of 0.40 and 0.38 for predicting no change", "work of separation": "an error in a change of 1.04 J/m², against a bar of 0.45 and 0.54 for predicting no change"}}, "known_limit": "Against measurements of liquid metals on crystals with a gap, this method's works of separation did worse than predicting no change. They are those of ideal, clean faces, and can be many times the measured ones, above all on diamond, SiC and nitrides.", "warnings": ["B₄C is a small ordered cell, which stands for a crystal whose mixed atoms are usually disordered. Its gap and band edges may differ from a random one's by a few tenths of an eV.", "Real boron carbide's gap is much narrower than any ordered cell's.", "Nothing tests how far the two crystals would react in time, or whether this interface could be grown. Other faces, endings or oxygen contents can give very different values."], "caution": "Some of these results are doubtful; see the notes after them.", "substrate": {"formula": "B4C", "space_group": "Cm", "lattice_lengths_A": [8.747, 5.592, 5.041], "face": "(010)", "cells_in_the_ending": 1, "outer_planes_before_relaxing": "B₂, B₂ at 0.5 Å, B₄C₃ at 1.4 Å, B₂ at 2.3 Å", "on_the_relaxed_bare_face": "each element's outermost atom lies at a depth of 0.0 Å for B and 1.3 Å for C", "hse06_gap_eV": 3.78, "r2scan_rvv10_gap_without_spin_orbit_coupling_eV": 3.19, "spin_orbit_coupling_included": false, "bare_ionisation_energy_eV": 6.14, "bare_electron_affinity_eV": 2.36}, "film": {"formula": "Ir", "space_group": "Fm-3m", "lattice_lengths_A": [3.833, 3.833, 3.833], "face": "(111)", "cells_in_the_ending": 1, "outer_planes_before_relaxing": "Ir, Ir at 2.2 Å", "note": "The lattice lengths are the unstrained crystal's, and the bare levels the strained film's.", "bare_work_function_eV": 5.64}, "fit": "19 cells of Ir(111) on 3 of B₄C(010), with [31-4] along [102], in 115.9 Å² and 384 atoms; the film is strained by +0.8% and −4.8% in the plane and +1.1% along its normal", "values": {"electron_barrier_eV": 2.28, "hole_barrier_eV": 1.5, "work_of_separation_J_per_m2": 4.09, "shortest_distance_across_A": 2.02, "interface_dipole_eV": 1.0}, "standard_errors": {"work_of_separation_J_per_m2": 0.29, "electron_barrier_eV": 0.32, "hole_barrier_eV": 0.32, "interface_dipole_eV": 0.4, "shortest_distance_across_A": 0.02}, "definitions": {"electron_barrier_eV": "The substrate's conduction edge less the Fermi level.", "hole_barrier_eV": "The Fermi level less the substrate's valence edge.", "work_of_separation_J_per_m2": "The energy to part the interface into two relaxed slabs, with the film still strained.", "shortest_distance_across_A": "The shortest distance between an atom of the substrate and one of the film.", "interface_dipole_eV": "How far joining raises the film's levels against the substrate's, from where a common vacuum level puts them.", "standard_errors": "Rough allowances for tied endings, a field in a slab, charge in r²SCAN's bands or a semimetal's gap on the k-mesh. They aren't statistical, and leave out the method's own error."}, "search": ["the learned potential PET-MAD, with D3's dispersion, relaxed 32 placings of 2 pairs of endings, and has a work of separation of 4.28 J/m² for this one", "B₄C ends, before relaxing and in one cell of its face, in B₂, B₂ at 0.5 Å, B₄C₃ at 1.4 Å, B₂ at 2.3 Å"], "other_endings": ["in the same DFT with B₄C ending in B, B₂ at 0.5 Å, B at 1.0 Å, B₄C₃ at 1.9 Å (the cut goes through a plane of B₂, and leaves it partly filled, with B), which ranks 0.11 J/m² behind: electron barrier 2.91 eV, hole barrier 0.87 eV, dipole +0.21 eV and work of separation 3.52 J/m², with a bare ionisation energy of 6.31 eV for B₄C and Ir–B nearest across (its joined cell's furthest atom, of Ir, moved 2.12 Å; less sure, for states deep in a bare slab's gap, a rearranged joined cell, a rearranged bare slab and the start of a reaction or of mixing)", "another pair of endings ties with the first, in this ranking or in the potential's alone, so its values could have come first"], "bonding": "shortest distance across 2.02 Å (Ir–B, the film's atom first); contacts within 1.17 times their covalent radii and 0.7 Å of both atoms' shortest: Ir–B 23.3 per nm² at 2.02–2.56 Å, Ir–C 1.7 per nm² at 2.18 Å", "structure": {"cell_A": [[5.872, 7.666, 0.0], [-9.252, 7.666, 0.0], [0.0, 0.0, 43.2]], "symbols": "B B B B B B B B C C C B B B B B B B B B B B B C C C B B B B B B B B B B B B C C C B B B B B B B B B B B B C C C B B B B B B B B B B B B C C C B B B B B B B B B B B B C C C B B B B B B B B B B B B C C C B B B B B B B B B B B B C C C B B B B B B B B B B B B C C C B B B B B B B B B B B B C C C B B B B B B B B B B B B C C C B B B B B B B B B B B B C C C B B B B B B B B B B B B C C C B B B B B B B B B B B B C C C B B B B B B B B B B B B C C C B B B B B B B B B B B B C C C B B B B B B B B B B B B C C C B B B B B B B B B B B B C C C B B B B Ir Ir Ir Ir Ir Ir Ir Ir Ir Ir Ir Ir Ir Ir Ir Ir Ir Ir Ir Ir Ir Ir Ir Ir Ir Ir Ir Ir Ir Ir Ir Ir Ir Ir Ir Ir Ir Ir Ir Ir Ir Ir Ir Ir Ir Ir Ir Ir Ir Ir Ir Ir Ir Ir Ir Ir Ir Ir Ir Ir Ir Ir Ir Ir Ir Ir Ir Ir Ir Ir Ir Ir Ir Ir Ir Ir Ir Ir Ir Ir Ir Ir Ir Ir Ir Ir Ir Ir Ir Ir Ir Ir Ir Ir Ir Ir Ir Ir Ir Ir Ir Ir Ir Ir Ir Ir Ir Ir Ir Ir Ir Ir Ir Ir", "substrate_atoms": 270, "positions_from_the_learned_potential_A": [[-1.21, 12.54, 6.91], [-5.67, 5.7, 6.9], [0.2, 11.83, 7.44], [-7.07, 6.41, 7.45], [-1.31, 11.43, 8.21], [-4.58, 5.27, 8.22], [-5.52, 6.82, 8.2], [-0.91, 9.14, 7.96], [-2.15, 12.97, 8.24], [0.1, 8.23, 8.32], [-1.94, 10.05, 8.32], [-7.11, 6.59, 9.15], [0.25, 11.68, 9.16], [0.87, 8.69, 9.57], [-2.68, 9.57, 9.58], [-5.61, 5.76, 9.64], [-1.25, 12.51, 9.66], [-2.69, 7.86, 10.12], [0.87, 10.39, 10.13], [-4.21, 7.67, 11.02], [-1.67, 9.08, 11.02], [-2.64, 10.59, 11.01], [-3.04, 12.98, 11.07], [-0.03, 9.17, 11.03], [-1.96, 12.05, 11.02], [-4.94, 6.26, 11.01], [0.86, 10.4, 11.92], [-2.68, 7.86, 11.93], [-1.24, 12.52, 12.38], [-5.61, 5.76, 12.39], [-2.67, 9.59, 12.44], [0.87, 8.68, 12.45], [0.26, 11.69, 12.91], [-7.12, 6.57, 12.91], [-1.28, 11.5, 13.81], [-4.61, 5.25, 13.81], [-5.58, 6.77, 13.81], [-0.95, 9.15, 13.81], [-2.13, 13.01, 13.81], [0.14, 8.22, 13.81], [-2.02, 10.1, 13.81], [-7.12, 6.57, 14.71], [0.26, 11.69, 14.72], [0.87, 8.68, 15.17], [-2.67, 9.59, 15.19], [-5.61, 5.76, 15.24], [-1.24, 12.52, 15.25], [-2.68, 7.86, 15.7], [0.86, 10.4, 15.71], [-4.21, 7.66, 16.61], [-1.68, 9.08, 16.61], [-2.64, 10.6, 16.61], [-3.06, 12.99, 16.61], [-0.03, 9.17, 16.61], [-1.97, 12.06, 16.61], [-4.95, 6.27, 16.61], [0.86, 10.4, 17.51], [-2.68, 7.86, 17.52], [-1.24, 12.52, 17.97], [-5.61, 5.76, 17.98], [-2.67, 9.59, 18.03], [0.87, 8.68, 18.05], [0.26, 11.69, 18.5], [-7.12, 6.57, 18.51], [-1.28, 11.52, 19.41], [-4.6, 5.26, 19.44], [-5.57, 6.76, 19.42], [-0.96, 9.14, 19.33], [-2.13, 13.01, 19.41], [0.12, 8.21, 19.36], [-2.01, 10.12, 19.39], [-7.08, 6.57, 20.3], [0.24, 11.72, 20.31], [0.83, 8.71, 20.68], [-2.71, 9.63, 20.73], [-5.57, 5.75, 20.9], [-1.25, 12.56, 20.87], [-2.67, 7.88, 21.29], [0.87, 10.44, 21.2], [-4.2, 7.66, 22.19], [-1.69, 9.2, 22.11], [-2.71, 10.72, 22.11], [-3.06, 12.94, 22.99], [-0.07, 9.22, 22.08], [-2.15, 12.15, 22.06], [-4.71, 6.19, 22.14], [0.89, 10.36, 22.92], [-2.7, 8.09, 23.05], [-2.62, 9.75, 23.56], [0.81, 8.69, 23.39], [3.0, 4.87, 6.91], [-4.84, 13.37, 6.9], [-4.84, 11.83, 7.44], [3.01, 6.41, 7.45], [-6.36, 11.43, 8.21], [-3.75, 12.94, 8.22], [4.56, 6.82, 8.2], [-5.95, 9.14, 7.96], [2.06, 5.3, 8.24], [-4.94, 8.23, 8.32], [-6.98, 10.05, 8.32], [2.97, 6.59, 9.15], [-4.79, 11.68, 9.16], [-4.17, 8.69, 9.57], [-7.72, 9.57, 9.58], [-4.78, 13.43, 9.64], [2.96, 4.85, 9.66], [-7.73, 7.86, 10.12], [-4.17, 10.39, 10.13], [-0.0, 0.01, 11.02], [-6.71, 9.08, 11.02], [1.57, 2.93, 11.01], [1.17, 5.32, 11.07], [-5.07, 9.17, 11.03], [2.25, 4.38, 11.02], [-4.11, 13.93, 11.01], [-4.18, 10.4, 11.92], [-7.72, 7.86, 11.93], [2.97, 4.85, 12.38], [-4.78, 13.42, 12.39], [-7.72, 9.59, 12.44], [-4.17, 8.68, 12.45], [-4.79, 11.69, 12.91], [2.97, 6.57, 12.91], [-6.32, 11.5, 13.81], [-3.78, 12.92, 13.81], [4.5, 6.77, 13.81], [-5.99, 9.15, 13.81], [2.08, 5.34, 13.81], [-4.9, 8.22, 13.81], [-7.06, 10.1, 13.81], [2.97, 6.57, 14.71], [-4.79, 11.69, 14.72], [-4.17, 8.68, 15.17], [-7.72, 9.59, 15.19], [-4.78, 13.42, 15.24], [2.97, 4.85, 15.25], [-7.72, 7.86, 15.7], [-4.18, 10.4, 15.71], [-3.38, 15.33, 16.61], [-6.72, 9.08, 16.61], [1.57, 2.94, 16.61], [1.15, 5.32, 16.61], [-5.07, 9.17, 16.61], [2.24, 4.39, 16.61], [-4.12, 13.93, 16.61], [-4.18, 10.4, 17.51], [-7.72, 7.86, 17.52], [2.97, 4.85, 17.97], [-4.78, 13.42, 17.98], [-7.72, 9.59, 18.03], [-4.17, 8.68, 18.05], [-4.79, 11.69, 18.5], [2.97, 6.57, 18.51], [2.91, 3.84, 19.41], [-3.78, 12.91, 19.41], [4.5, 6.75, 19.41], [-5.99, 9.14, 19.37], [2.07, 5.31, 19.42], [-4.9, 8.22, 19.39], [-7.06, 10.09, 19.4], [2.97, 6.53, 20.29], [-4.83, 11.69, 20.29], [-4.2, 8.69, 20.75], [-7.75, 9.59, 20.76], [-4.78, 13.37, 20.85], [2.95, 4.83, 20.88], [-7.73, 7.82, 21.26], [-4.23, 10.42, 21.23], [-3.4, 15.22, 22.12], [-6.77, 9.09, 22.15], [1.49, 2.97, 22.18], [1.29, 5.38, 23.04], [-5.13, 9.18, 22.14], [2.27, 4.37, 22.26], [-3.99, 13.77, 22.12], [-4.33, 10.49, 22.98], [-7.78, 7.9, 23.01], [-7.79, 9.55, 23.54], [-4.26, 8.77, 23.55], [-2.04, 4.87, 6.91], [-0.63, 5.7, 6.9], [-0.63, 4.17, 7.44], [-2.03, 6.41, 7.45], [-2.15, 3.76, 8.21], [0.46, 5.27, 8.22], [-0.48, 6.82, 8.2], [-1.74, 1.48, 7.96], [-2.98, 5.3, 8.24], [5.14, 8.23, 8.32], [-2.77, 2.39, 8.32], [-2.07, 6.59, 9.15], [-0.58, 4.01, 9.16], [0.04, 1.02, 9.57], [2.36, 9.57, 9.58], [-0.56, 5.76, 9.64], [-2.08, 4.85, 9.66], [2.35, 7.86, 10.12], [0.04, 2.72, 10.13], [0.83, 7.67, 11.02], [3.37, 9.08, 11.02], [-3.47, 2.93, 11.01], [-3.87, 5.32, 11.07], [-0.86, 1.5, 11.03], [-2.79, 4.38, 11.02], [0.1, 6.26, 11.01], [0.03, 2.73, 11.92], [2.36, 7.86, 11.93], [-2.07, 4.85, 12.38], [-0.57, 5.76, 12.39], [2.37, 9.59, 12.44], [0.04, 1.02, 12.45], [-0.58, 4.02, 12.91], [-2.08, 6.57, 12.91], [-2.11, 3.83, 13.81], [0.43, 5.25, 13.81], [-0.54, 6.77, 13.81], [-1.78, 1.49, 13.81], [-2.96, 5.34, 13.81], [5.18, 8.22, 13.81], [-2.85, 2.44, 13.81], [-2.08, 6.57, 14.71], [-0.58, 4.02, 14.72], [0.04, 1.02, 15.17], [2.37, 9.59, 15.19], [-0.57, 5.76, 15.24], [-2.07, 4.85, 15.25], [2.36, 7.86, 15.7], [0.03, 2.73, 15.71], [0.83, 7.66, 16.61], [3.36, 9.08, 16.61], [-3.47, 2.94, 16.61], [-3.89, 5.32, 16.61], [-0.86, 1.51, 16.61], [-2.8, 4.39, 16.61], [0.09, 6.27, 16.61], [0.03, 2.73, 17.51], [2.36, 7.86, 17.52], [-2.07, 4.85, 17.97], [-0.57, 5.76, 17.98], [2.37, 9.59, 18.03], [0.04, 1.02, 18.05], [-0.58, 4.02, 18.5], [-2.08, 6.57, 18.51], [-2.11, 3.86, 19.42], [0.44, 5.24, 19.42], [-0.53, 6.75, 19.41], [-1.75, 1.49, 19.34], [-2.95, 5.33, 19.44], [5.18, 8.2, 19.38], [-2.82, 2.44, 19.36], [-2.04, 6.56, 20.34], [-0.59, 4.01, 20.31], [0.01, 0.99, 20.72], [2.36, 9.59, 20.68], [-0.51, 5.71, 20.88], [-2.04, 4.85, 20.92], [2.33, 7.83, 21.2], [-0.01, 2.71, 21.25], [0.8, 7.64, 22.07], [3.34, 9.05, 22.07], [-3.44, 2.96, 22.08], [-3.76, 5.31, 22.96], [-0.92, 1.41, 22.08], [-2.72, 4.36, 22.27], [0.32, 6.18, 22.12], [-0.14, 2.64, 23.03], [2.29, 7.89, 22.98], [2.34, 9.58, 23.42], [-0.1, 0.86, 23.52], [-3.13, 14.08, 36.3], [0.06, 0.26, 34.1], [-7.74, 7.41, 31.89], [-3.11, 14.16, 29.62], [0.08, 0.34, 27.38], [-7.68, 7.53, 25.09], [4.48, 8.43, 36.3], [-1.58, 2.27, 34.1], [-0.13, 1.76, 31.89], [4.5, 8.51, 29.65], [-1.55, 2.37, 27.51], [-0.17, 2.08, 25.24], [-3.03, 2.78, 36.3], [-3.22, 4.29, 34.1], [-1.77, 3.78, 31.89], [-3.02, 2.86, 29.66], [-3.22, 4.32, 27.36], [-1.55, 3.98, 24.12], [-4.67, 4.8, 36.3], [-4.86, 6.31, 34.1], [-3.41, 5.8, 31.89], [-4.65, 4.87, 29.66], [-4.84, 6.34, 27.43], [-3.43, 5.7, 25.05], [-4.19, 11.66, 36.3], [-4.38, 13.17, 34.1], [-2.93, 12.66, 31.89], [-4.16, 11.75, 29.65], [-4.39, 13.25, 27.37], [-2.97, 12.78, 25.07], [3.42, 6.01, 36.3], [3.23, 7.52, 34.1], [4.68, 7.01, 31.89], [3.45, 6.09, 29.63], [3.24, 7.58, 27.36], [4.75, 7.21, 25.12], [1.78, 8.03, 36.3], [1.59, 9.54, 34.1], [3.04, 9.03, 31.89], [1.81, 8.1, 29.63], [1.59, 9.6, 27.45], [3.09, 9.3, 25.34], [0.14, 10.04, 36.3], [-0.04, 11.55, 34.1], [1.4, 11.04, 31.89], [0.16, 10.13, 29.64], [-0.04, 11.62, 27.41], [1.16, 11.05, 24.86], [-1.49, 12.06, 36.3], [-1.68, 13.57, 34.1], [-6.11, 5.4, 31.89], [-1.49, 12.14, 29.64], [-1.69, 13.64, 27.39], [-6.14, 5.45, 25.23], [-5.25, 9.24, 36.3], [-5.44, 10.75, 34.1], [-3.99, 10.24, 31.89], [-5.23, 9.31, 29.65], [-5.4, 10.85, 27.48], [-4.09, 10.37, 25.17], [2.36, 3.59, 36.3], [2.17, 5.1, 34.1], [-5.63, 12.25, 31.89], [2.39, 3.68, 29.67], [2.21, 5.18, 27.37], [-5.61, 12.13, 23.95], [0.72, 5.61, 36.3], [0.54, 7.12, 34.1], [1.99, 6.61, 31.89], [0.75, 5.68, 29.67], [0.54, 7.15, 27.47], [2.31, 6.74, 24.74], [-0.91, 7.62, 36.3], [-1.1, 9.13, 34.1], [0.35, 8.62, 31.89], [-0.9, 7.7, 29.64], [-1.12, 9.2, 27.45], [0.32, 8.55, 25.34], [-2.55, 9.64, 36.3], [-2.74, 11.15, 34.1], [-1.29, 10.64, 31.89], [-2.56, 9.71, 29.66], [-2.76, 11.22, 27.4], [-1.37, 10.65, 25.19], [-6.31, 6.82, 36.3], [-6.5, 8.33, 34.1], [-5.05, 7.82, 31.89], [-6.29, 6.89, 29.64], [-6.48, 8.4, 27.41], [-5.06, 7.83, 25.23], [-7.95, 8.83, 36.3], [1.12, 2.68, 34.1], [-6.69, 9.83, 31.89], [-7.93, 8.91, 29.63], [1.16, 2.78, 27.47], [-6.66, 10.01, 25.26], [-0.33, 3.19, 36.3], [-0.52, 4.69, 34.1], [0.93, 4.18, 31.89], [-0.3, 3.27, 29.66], [-0.5, 4.75, 27.39], [1.09, 4.47, 25.02], [-1.97, 5.2, 36.3], [-2.16, 6.71, 34.1], [-0.71, 6.2, 31.89], [-1.96, 5.27, 29.65], [-2.17, 6.74, 27.4], [-0.83, 6.14, 25.21], [-3.61, 7.22, 36.3], [-3.8, 8.73, 34.1], [-2.35, 8.22, 31.89], [-3.6, 7.28, 29.62], [-3.79, 8.79, 27.41], [-2.37, 8.17, 25.15]], "relaxed_positions_A": [[-1.21, 12.54, 6.91], [-5.67, 5.7, 6.9], [0.2, 11.83, 7.44], [-7.07, 6.41, 7.45], [-1.31, 11.43, 8.21], [-4.58, 5.27, 8.22], [-5.52, 6.82, 8.2], [-0.91, 9.14, 7.96], [-2.15, 12.97, 8.24], [0.1, 8.23, 8.32], [-1.94, 10.05, 8.32], [-7.11, 6.59, 9.15], [0.25, 11.68, 9.16], [0.87, 8.69, 9.57], [-2.68, 9.57, 9.58], [-5.61, 5.76, 9.64], [-1.25, 12.51, 9.66], [-2.69, 7.86, 10.12], [0.87, 10.39, 10.13], [-4.21, 7.67, 11.02], [-1.67, 9.08, 11.02], [-2.64, 10.59, 11.01], [-3.04, 12.98, 11.07], [-0.03, 9.17, 11.03], [-1.96, 12.05, 11.02], [-4.94, 6.26, 11.01], [0.86, 10.4, 11.92], [-2.68, 7.86, 11.93], [-1.24, 12.52, 12.38], [-5.61, 5.76, 12.39], [-2.67, 9.59, 12.44], [0.87, 8.68, 12.45], [0.26, 11.69, 12.91], [-7.12, 6.57, 12.91], [-1.28, 11.5, 13.81], [-4.61, 5.25, 13.81], [-5.58, 6.77, 13.81], [-0.95, 9.15, 13.81], [-2.13, 13.01, 13.81], [0.14, 8.22, 13.81], [-2.02, 10.1, 13.81], [-7.12, 6.57, 14.71], [0.26, 11.69, 14.72], [0.87, 8.68, 15.17], [-2.67, 9.59, 15.19], [-5.61, 5.76, 15.24], [-1.24, 12.52, 15.25], [-2.68, 7.86, 15.7], [0.86, 10.4, 15.71], [-4.21, 7.66, 16.61], [-1.68, 9.08, 16.61], [-2.64, 10.6, 16.61], [-3.06, 12.99, 16.61], [-0.03, 9.17, 16.61], [-1.97, 12.06, 16.61], [-4.95, 6.27, 16.61], [0.86, 10.4, 17.51], [-2.68, 7.86, 17.52], [-1.24, 12.52, 17.97], [-5.61, 5.76, 17.98], [-2.67, 9.59, 18.03], [0.87, 8.68, 18.05], [0.26, 11.69, 18.5], [-7.12, 6.57, 18.51], [-1.27, 11.52, 19.41], [-4.6, 5.26, 19.44], [-5.57, 6.77, 19.42], [-0.98, 9.15, 19.36], [-2.13, 13.01, 19.41], [0.11, 8.22, 19.36], [-2.02, 10.12, 19.39], [-7.08, 6.57, 20.31], [0.24, 11.71, 20.31], [0.84, 8.71, 20.69], [-2.71, 9.63, 20.73], [-5.57, 5.75, 20.91], [-1.25, 12.55, 20.88], [-2.66, 7.88, 21.3], [0.87, 10.44, 21.22], [-4.18, 7.65, 22.21], [-1.69, 9.2, 22.1], [-2.73, 10.73, 22.11], [-3.04, 12.96, 23.02], [-0.06, 9.21, 22.07], [-2.16, 12.16, 22.08], [-4.73, 6.18, 22.19], [0.89, 10.35, 22.96], [-2.68, 8.11, 23.07], [-2.59, 9.8, 23.58], [0.8, 8.67, 23.39], [3.0, 4.87, 6.91], [-4.84, 13.37, 6.9], [-4.84, 11.83, 7.44], [3.01, 6.41, 7.45], [-6.36, 11.43, 8.21], [-3.75, 12.94, 8.22], [4.56, 6.82, 8.2], [-5.95, 9.14, 7.96], [2.06, 5.3, 8.24], [-4.94, 8.23, 8.32], [-6.98, 10.05, 8.32], [2.97, 6.59, 9.15], [-4.79, 11.68, 9.16], [-4.17, 8.69, 9.57], [-7.72, 9.57, 9.58], [-4.78, 13.43, 9.64], [2.96, 4.85, 9.66], [-7.73, 7.86, 10.12], [-4.17, 10.39, 10.13], [-0.0, 0.01, 11.02], [-6.71, 9.08, 11.02], [1.57, 2.93, 11.01], [1.17, 5.32, 11.07], [-5.07, 9.17, 11.03], [2.25, 4.38, 11.02], [-4.11, 13.93, 11.01], [-4.18, 10.4, 11.92], [-7.72, 7.86, 11.93], [2.97, 4.85, 12.38], [-4.78, 13.42, 12.39], [-7.72, 9.59, 12.44], [-4.17, 8.68, 12.45], [-4.79, 11.69, 12.91], [2.97, 6.57, 12.91], [-6.32, 11.5, 13.81], [-3.78, 12.92, 13.81], [4.5, 6.77, 13.81], [-5.99, 9.15, 13.81], [2.08, 5.34, 13.81], [-4.9, 8.22, 13.81], [-7.06, 10.1, 13.81], [2.97, 6.57, 14.71], [-4.79, 11.69, 14.72], [-4.17, 8.68, 15.17], [-7.72, 9.59, 15.19], [-4.78, 13.42, 15.24], [2.97, 4.85, 15.25], [-7.72, 7.86, 15.7], [-4.18, 10.4, 15.71], [-3.38, 15.33, 16.61], [-6.72, 9.08, 16.61], [1.57, 2.94, 16.61], [1.15, 5.32, 16.61], [-5.07, 9.17, 16.61], [2.24, 4.39, 16.61], [-4.12, 13.93, 16.61], [-4.18, 10.4, 17.51], [-7.72, 7.86, 17.52], [2.97, 4.85, 17.97], [-4.78, 13.42, 17.98], [-7.72, 9.59, 18.03], [-4.17, 8.68, 18.05], [-4.79, 11.69, 18.5], [2.97, 6.57, 18.51], [2.92, 3.84, 19.41], [-3.78, 12.92, 19.42], [4.5, 6.76, 19.41], [-6.0, 9.15, 19.4], [2.08, 5.33, 19.42], [-4.91, 8.22, 19.4], [-7.07, 10.1, 19.4], [2.97, 6.54, 20.3], [-4.82, 11.69, 20.29], [-4.19, 8.68, 20.75], [-7.75, 9.59, 20.76], [-4.78, 13.38, 20.86], [2.95, 4.83, 20.89], [-7.72, 7.83, 21.26], [-4.24, 10.41, 21.24], [-3.38, 15.21, 22.12], [-6.76, 9.1, 22.15], [1.5, 2.98, 22.2], [1.29, 5.37, 23.07], [-5.12, 9.2, 22.13], [2.27, 4.38, 22.27], [-4.0, 13.77, 22.15], [-4.36, 10.51, 23.0], [-7.77, 7.91, 23.03], [-7.78, 9.55, 23.57], [-4.27, 8.76, 23.57], [-2.04, 4.87, 6.91], [-0.63, 5.7, 6.9], [-0.63, 4.17, 7.44], [-2.03, 6.41, 7.45], [-2.15, 3.76, 8.21], [0.46, 5.27, 8.22], [-0.48, 6.82, 8.2], [-1.74, 1.48, 7.96], [-2.98, 5.3, 8.24], [5.14, 8.23, 8.32], [-2.77, 2.39, 8.32], [-2.07, 6.59, 9.15], [-0.58, 4.01, 9.16], [0.04, 1.02, 9.57], [2.36, 9.57, 9.58], [-0.56, 5.76, 9.64], [-2.08, 4.85, 9.66], [2.35, 7.86, 10.12], [0.04, 2.72, 10.13], [0.83, 7.67, 11.02], [3.37, 9.08, 11.02], [-3.47, 2.93, 11.01], [-3.87, 5.32, 11.07], [-0.86, 1.5, 11.03], [-2.79, 4.38, 11.02], [0.1, 6.26, 11.01], [0.03, 2.73, 11.92], [2.36, 7.86, 11.93], [-2.07, 4.85, 12.38], [-0.57, 5.76, 12.39], [2.37, 9.59, 12.44], [0.04, 1.02, 12.45], [-0.58, 4.02, 12.91], [-2.08, 6.57, 12.91], [-2.11, 3.83, 13.81], [0.43, 5.25, 13.81], [-0.54, 6.77, 13.81], [-1.78, 1.49, 13.81], [-2.96, 5.34, 13.81], [5.18, 8.22, 13.81], [-2.85, 2.44, 13.81], [-2.08, 6.57, 14.71], [-0.58, 4.02, 14.72], [0.04, 1.02, 15.17], [2.37, 9.59, 15.19], [-0.57, 5.76, 15.24], [-2.07, 4.85, 15.25], [2.36, 7.86, 15.7], [0.03, 2.73, 15.71], [0.83, 7.66, 16.61], [3.36, 9.08, 16.61], [-3.47, 2.94, 16.61], [-3.89, 5.32, 16.61], [-0.86, 1.51, 16.61], [-2.8, 4.39, 16.61], [0.09, 6.27, 16.61], [0.03, 2.73, 17.51], [2.36, 7.86, 17.52], [-2.07, 4.85, 17.97], [-0.57, 5.76, 17.98], [2.37, 9.59, 18.03], [0.04, 1.02, 18.05], [-0.58, 4.02, 18.5], [-2.08, 6.57, 18.51], [-2.11, 3.85, 19.42], [0.44, 5.24, 19.42], [-0.54, 6.76, 19.42], [-1.77, 1.49, 19.37], [-2.95, 5.34, 19.45], [5.17, 8.2, 19.38], [-2.83, 2.45, 19.37], [-2.04, 6.57, 20.34], [-0.59, 4.01, 20.31], [0.02, 0.98, 20.73], [2.36, 9.59, 20.7], [-0.51, 5.71, 20.89], [-2.04, 4.84, 20.92], [2.34, 7.84, 21.22], [-0.0, 2.71, 21.26], [0.81, 7.61, 22.08], [3.35, 9.06, 22.08], [-3.44, 2.97, 22.1], [-3.79, 5.29, 23.03], [-0.91, 1.43, 22.09], [-2.74, 4.38, 22.28], [0.31, 6.15, 22.15], [-0.14, 2.66, 23.05], [2.29, 7.89, 23.0], [2.35, 9.57, 23.44], [-0.11, 0.83, 23.53], [-3.15, 14.07, 36.32], [0.04, 0.25, 34.13], [-7.76, 7.41, 31.91], [-3.12, 14.16, 29.64], [0.07, 0.34, 27.39], [-7.68, 7.51, 25.12], [4.46, 8.42, 36.32], [-1.6, 2.27, 34.13], [-0.15, 1.76, 31.91], [4.49, 8.5, 29.66], [-1.56, 2.37, 27.5], [-0.2, 2.09, 25.25], [-3.05, 2.77, 36.32], [-3.24, 4.28, 34.13], [-1.79, 3.77, 31.91], [-3.02, 2.85, 29.68], [-3.23, 4.33, 27.41], [-1.59, 4.0, 24.1], [-4.69, 4.79, 36.32], [-4.87, 6.3, 34.13], [-3.43, 5.79, 31.91], [-4.67, 4.86, 29.67], [-4.86, 6.35, 27.44], [-3.44, 5.73, 25.12], [-4.21, 11.65, 36.32], [-4.4, 13.16, 34.13], [-2.95, 12.65, 31.91], [-4.17, 11.74, 29.68], [-4.4, 13.25, 27.37], [-2.96, 12.79, 25.09], [3.41, 6.0, 36.32], [3.22, 7.51, 34.13], [4.67, 7.0, 31.91], [3.44, 6.09, 29.66], [3.24, 7.58, 27.39], [4.75, 7.2, 25.13], [1.77, 8.02, 36.32], [1.58, 9.53, 34.13], [3.03, 9.02, 31.91], [1.79, 8.09, 29.66], [1.59, 9.6, 27.49], [3.07, 9.26, 25.36], [0.13, 10.04, 36.32], [-0.06, 11.55, 34.13], [1.39, 11.04, 31.91], [0.15, 10.12, 29.67], [-0.05, 11.61, 27.4], [1.19, 11.06, 24.88], [-1.51, 12.05, 36.32], [-1.7, 13.56, 34.13], [-6.12, 5.39, 31.91], [-1.49, 12.13, 29.65], [-1.69, 13.65, 27.4], [-6.14, 5.46, 25.23], [-5.27, 9.23, 36.32], [-5.46, 10.74, 34.13], [-4.01, 10.23, 31.91], [-5.24, 9.31, 29.67], [-5.41, 10.85, 27.49], [-4.11, 10.38, 25.2], [2.35, 3.58, 36.32], [2.16, 5.09, 34.13], [-5.64, 12.25, 31.91], [2.38, 3.67, 29.68], [2.2, 5.18, 27.4], [-5.64, 12.15, 23.99], [0.71, 5.6, 36.32], [0.52, 7.11, 34.13], [1.97, 6.6, 31.91], [0.74, 5.68, 29.68], [0.54, 7.15, 27.46], [2.28, 6.74, 24.76], [-0.93, 7.62, 36.32], [-1.12, 9.13, 34.13], [0.33, 8.62, 31.91], [-0.91, 7.69, 29.66], [-1.12, 9.2, 27.46], [0.31, 8.56, 25.35], [-2.57, 9.63, 36.32], [-2.76, 11.14, 34.13], [-1.31, 10.63, 31.91], [-2.57, 9.71, 29.67], [-2.76, 11.23, 27.4], [-1.36, 10.67, 25.19], [-6.32, 6.81, 36.32], [-6.51, 8.32, 34.13], [-5.06, 7.81, 31.91], [-6.3, 6.89, 29.66], [-6.5, 8.41, 27.44], [-5.08, 7.86, 25.24], [-7.96, 8.83, 36.32], [1.1, 2.67, 34.13], [-6.7, 9.83, 31.91], [-7.94, 8.91, 29.66], [1.14, 2.78, 27.46], [-6.68, 10.02, 25.29], [-0.35, 3.18, 36.32], [-0.54, 4.69, 34.13], [0.91, 4.18, 31.91], [-0.31, 3.28, 29.68], [-0.52, 4.75, 27.42], [1.08, 4.49, 25.06], [-1.99, 5.2, 36.32], [-2.18, 6.7, 34.13], [-0.73, 6.19, 31.91], [-1.97, 5.27, 29.67], [-2.18, 6.75, 27.4], [-0.84, 6.14, 25.22], [-3.63, 7.21, 36.32], [-3.82, 8.72, 34.13], [-2.37, 8.21, 31.91], [-3.61, 7.28, 29.65], [-3.8, 8.79, 27.44], [-2.36, 8.18, 25.17]], "largest_force_eV_per_A": 0.067}, "notes_on_the_results": {"warnings": ["Alone, the slab of B₄C has states deep in its gap, as a face that isn't fully reconstructed does. Its bare levels, the dipole and the work may therefore be far from a real surface's, and so may the line-up where the crystals hardly bond.", "The joined cell has rearranged, moving an atom of Ir in Ir by 1.2 Å, and another search could end elsewhere."]}, "run_times": ["structure search with the learned potential PET-MAD and D3 (384 atoms): 2,583 s on 16 vCPUs (AMD EPYC).", "r²SCAN+rVV10 potentials and edges of a bulk crystal in our DFT code (15 atoms): 5 s on 16 vCPUs (AMD EPYC).", "HSE06 band edges of a bulk crystal in our DFT code (15 atoms): 6 s on 16 vCPUs (AMD EPYC).", "r²SCAN+rVV10 relaxation of a slab in our DFT code, 5 runs (114 to 384 atoms): 111 to 4,033 s each on 16 vCPUs (AMD EPYC, Intel Xeon).", "r²SCAN+rVV10 single point of a slab in our DFT code, 3 runs (114 to 384 atoms): 157 to 846 s each on 60 vCPUs (Intel Xeon).", "r²SCAN+rVV10 single point of a slab in our DFT code, 2 runs (270 atoms): 368 to 479 s each on 16 vCPUs (Intel Xeon)."]}